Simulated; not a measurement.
{"material": "amorphous Si₉₅Y₅ oxynitride with 24% N", "family": "silicate, aluminate and oxynitride glasses", "design": {"Al": 0, "Mg": 0, "Sr": 0, "La": 0, "Y": 5, "Sc": 0, "Ta": 0, "Ti": 0, "nitrogen": 24}, "nominal_atomic_percent": {"Si": 34.38, "Y": 1.81, "O": 48.5, "N": 15.31}, "method": "One small cell of this glass, which a learned potential quenched from the melt. r²SCAN in the DFT code relaxed the atoms without spin, in a cell whose volume the potential had set, and HSE06 was run on the result. A gap lies between a cell's highest filled and lowest empty levels at Γ, so tail and defect states count. The formation energy is from the elements' crystals and O₂ and N₂ molecules, with no correction. The quench is many orders of magnitude faster than any real melt's, and the glass has no hydrogen or pores, so a deposited film may be denser or lighter. This composition may crystallise, unmix or lose nitrogen when it is really melted.", "check_against_measurements": "None of these values has been checked against measurements.", "atoms_in_the_cell": {"N": 13, "O": 40, "Si": 29, "Y": 1}, "shows_crystalline_order": false, "formation_energy_ev_per_atom": -2.414, "r2scan_gap_ev": 4.34, "hse06_gap_ev": 5.308, "relaxation": {"converged": true, "steps": 6, "energy_change_ev": -0.102, "largest_force_left_ev_per_angstrom": 0.029}, "structure_from_the_learned_potential": {"cubic_cell_side_angstrom": 10.369, "positions_angstrom": {"N": [[2.054, 9.483, 0.502], [8.906, 3.664, 0.937], [0.516, 0.17, 3.283], [0.588, 2.487, 2.388], [6.371, 4.999, 2.17], [8.507, 2.142, 8.478], [7.006, 3.824, 4.74], [9.498, 7.927, 3.678], [1.598, 8.869, 7.167], [4.316, 0.77, 0.091], [1.187, 4.403, 10.33], [7.275, 4.67, 9.77], [9.339, 7.793, 6.694]], "O": [[7.935, 4.861, 7.167], [9.343, 3.099, 5.92], [2.21, 1.961, 4.754], [8.958, 5.586, 4.869], [10.334, 9.446, 9.112], [7.159, 8.451, 2.087], [8.337, 1.171, 2.809], [8.556, 6.369, 1.41], [3.41, 0.271, 6.396], [4.947, 2.661, 1.869], [3.606, 4.807, 1.223], [0.109, 0.99, 7.106], [0.958, 5.097, 2.235], [1.998, 0.7, 8.811], [3.85, 2.951, 6.643], [0.868, 6.802, 5.568], [4.811, 1.533, 4.598], [4.508, 4.519, 3.693], [5.929, 6.366, 4.828], [4.604, 3.068, 9.168], [5.621, 0.22, 2.331], [3.803, 9.218, 8.621], [0.792, 6.279, 8.26], [0.46, 3.566, 7.933], [5.384, 8.74, 4.046], [6.782, 8.38, 6.187], [7.198, 7.037, 8.382], [7.628, 0.936, 6.178], [9.987, 8.613, 1.437], [6.765, 2.064, 0.048], [9.969, 0.663, 0.731], [7.881, 9.634, 8.208], [2.993, 0.972, 2.464], [4.359, 8.382, 1.657], [2.833, 4.752, 8.212], [1.919, 8.252, 2.912], [4.161, 8.032, 6.237], [5.95, 1.01, 8.222], [5.391, 5.059, 7.734], [2.329, 6.901, 0.72]], "Si": [[0.647, 7.422, 7.092], [5.53, 7.838, 5.359], [4.185, 3.95, 7.881], [7.712, 4.997, 1.066], [2.093, 5.356, 1.06], [1.69, 1.481, 3.299], [7.506, 0.803, 7.754], [0.87, 10.221, 7.956], [9.65, 7.009, 5.149], [8.285, 4.323, 5.671], [6.073, 4.973, 3.988], [3.61, 1.695, 5.614], [3.098, 10.234, 9.699], [3.306, 9.162, 7.05], [6.903, 5.425, 8.284], [8.624, 7.761, 2.188], [5.648, 8.976, 2.49], [0.35, 9.682, 0.28], [9.815, 1.188, 2.293], [4.803, 4.234, 2.104], [4.413, 1.161, 1.753], [2.736, 8.255, 1.482], [9.793, 2.465, 7.358], [0.219, 3.843, 1.369], [0.438, 8.882, 3.087], [7.982, 3.039, 9.894], [7.833, 8.21, 7.411], [1.282, 4.746, 8.661], [5.412, 1.73, 9.556]], "Y": [[6.882, 1.578, 4.323]]}}, "structure_relaxed_by_dft": {"cubic_cell_side_angstrom": 10.369, "positions_angstrom": {"N": [[2.055, 9.475, 0.495], [8.914, 3.685, 0.934], [0.516, 0.171, 3.275], [0.601, 2.479, 2.368], [6.376, 4.993, 2.188], [8.5, 2.14, 8.486], [6.996, 3.836, 4.77], [9.512, 7.924, 3.679], [1.587, 8.87, 7.174], [4.298, 0.797, 0.083], [1.191, 4.414, 10.329], [7.27, 4.672, 9.768], [9.319, 7.751, 6.703]], "O": [[7.952, 4.882, 7.18], [9.331, 3.105, 5.919], [2.219, 1.955, 4.748], [8.944, 5.598, 4.862], [10.325, 9.458, 9.111], [7.153, 8.439, 2.111], [8.339, 1.202, 2.798], [8.567, 6.372, 1.418], [3.415, 0.277, 6.394], [4.96, 2.657, 1.878], [3.599, 4.788, 1.245], [0.096, 0.987, 7.095], [0.97, 5.076, 2.245], [1.984, 0.702, 8.815], [3.89, 2.939, 6.621], [0.869, 6.824, 5.552], [4.83, 1.513, 4.587], [4.512, 4.496, 3.702], [5.909, 6.367, 4.831], [4.62, 3.078, 9.151], [5.622, 0.209, 2.311], [3.813, 9.241, 8.609], [0.796, 6.251, 8.219], [0.455, 3.547, 7.944], [5.365, 8.75, 4.049], [6.778, 8.388, 6.179], [7.159, 7.041, 8.382], [7.651, 0.908, 6.204], [9.99, 8.628, 1.446], [6.763, 2.08, 0.049], [9.969, 0.676, 0.724], [7.86, 9.616, 8.227], [2.992, 0.963, 2.459], [4.357, 8.364, 1.669], [2.84, 4.745, 8.184], [1.92, 8.245, 2.918], [4.149, 8.031, 6.24], [5.949, 1.013, 8.219], [5.4, 5.046, 7.693], [2.333, 6.895, 0.727]], "Si": [[0.637, 7.417, 7.086], [5.514, 7.837, 5.368], [4.196, 3.943, 7.853], [7.705, 5.007, 1.063], [2.096, 5.347, 1.07], [1.695, 1.479, 3.296], [7.505, 0.791, 7.772], [0.861, 10.231, 7.955], [9.652, 7.004, 5.149], [8.284, 4.339, 5.687], [6.058, 4.97, 4.009], [3.632, 1.695, 5.588], [3.098, 10.241, 9.691], [3.303, 9.171, 7.042], [6.892, 5.429, 8.276], [8.631, 7.77, 2.187], [5.64, 8.975, 2.497], [0.343, 9.696, 0.28], [9.812, 1.193, 2.293], [4.807, 4.233, 2.121], [4.414, 1.164, 1.754], [2.735, 8.249, 1.49], [9.784, 2.466, 7.351], [0.228, 3.841, 1.365], [0.447, 8.888, 3.091], [7.989, 3.042, 9.895], [7.813, 8.204, 7.417], [1.292, 4.726, 8.653], [5.42, 1.743, 9.552]], "Y": [[6.919, 1.611, 4.365]]}}, "run_times": ["a learned potential's quench at 7 K/ps in LAMMPS, 4 melts to a run, 4 runs (398 atoms): 3,348 to 3,700 s each on 4 vCPUs (Intel Xeon).", "a learned potential's quench of 6 small cells in LAMMPS (80 atoms): 256 s on 4 vCPUs (AMD EPYC).", "r²SCAN relaxation, 6 runs (80 to 83 atoms): 33 to 58 s each on 16 vCPUs (Intel Xeon).", "r²SCAN single point, 6 runs (80 to 83 atoms): 5 to 13 s each on 16 vCPUs (AMD EPYC, Intel Xeon).", "HSE06 single point, 6 runs (80 to 83 atoms): 18 to 51 s each on 16 vCPUs (Intel Xeon)."]}